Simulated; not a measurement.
{"formula": "LaIrPtAl2", "space_group": "P4/nmm", "property": "plasma frequency and Fermi velocity", "method": {"name": "r²SCAN", "program": "The DFT code and BoltzTraP2 26.3.1", "known_error": "In our tests on 28 metals, its plasma frequencies missed the measured ones by 13% in the median and were mostly too high, most of all in the magnets Fe and FeSn, at 1.7 and 2.6 times the measured."}, "notes": ["BoltzTraP2 interpolated the bands from 126 irreducible k-points. The sums over the Fermi surface are at 300 K, without spin–orbit coupling. The plasma frequency is Drude's, unscreened. All electrons are taken to have one mean free path λ, which isn't calculated. Correlations that make electrons heavier are left out."], "values": {"plasma_frequency_eV": 3.83, "rms_fermi_velocity_1e5_m_per_s": 4.38, "resistivity_times_mean_free_path_1e-16_ohm_m2": 16.0, "lowest_plasma_frequency_eV": 3.29, "highest_plasma_frequency_eV": 4.07, "resistivity_times_mean_free_path_along_best_axis_1e-16_ohm_m2": 14.1, "resistivity_times_mean_free_path_along_worst_axis_1e-16_ohm_m2": 21.9}, "structure": {"origin_choice": 2, "cell": {"a": 4.34, "c": 10.171}, "sites": [["La", "2c", 0.25, 0.25, 0.2383], ["Ir", "2a", 0.75, 0.25, 0], ["Pt", "2c", 0.25, 0.25, 0.6318], ["Al", "2b", 0.75, 0.25, 0.5], ["Al", "2c", 0.25, 0.25, 0.8817]], "relaxed_in": "r²SCAN", "starting_structure": "a guess, made by putting other elements into another crystal's structure, and relaxing or resizing it with learned potentials"}, "ground_state": {"method": "r²SCAN", "program": "dft", "energy_above_hull_meV_per_atom": 0, "magnetic_order": "none"}, "notes_on_the_results": {"notes": ["The plasma frequency is 4.07 eV in the ab plane and 3.29 along c, with a root mean square of 3.83. On their own k-mesh, these sums have 0.56 states per eV and atom at the Fermi level.", "The resistivity times λ is 14.1 × 10⁻¹⁶ Ω m² in the ab plane and 21.9 along c, with a harmonic mean of 16.0."]}, "run_times": {"this_property": ["r²SCAN single point with band energies (10 atoms, 256 k-points, bands at 50 k-points): 21 s on 4 vCPUs (AMD EPYC).", "r²SCAN single point with band energies, 2 runs (10 atoms, 256 k-points): 16 s (bands at 126 k-points) and 18 s (bands at 320 k-points) on 16 vCPUs (AMD EPYC).", "BoltzTraP2, band interpolation and Boltzmann transport, 2 runs (10 atoms, 9 bands): 4 s (50 irreducible k-points) and 4 s (126 irreducible k-points) on 4 vCPUs (AMD EPYC).", "Together these used 11 vCPU-minutes."]}}